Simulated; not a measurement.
{"title": "Cl dissolved in orthorhombic MoN, between its sites and at its vacancies", "series": ["Cl in conducting nitrides, at vacancies", "Cl in conducting nitrides, between the sites", "Light impurities in orthorhombic MoN, at Mo vacancies", "Light impurities in orthorhombic MoN, at N vacancies", "Light impurities in orthorhombic MoN, between the sites"], "method": "Plane-wave PAW DFT in VASP 6.6.1, in a neutral periodic cell of the ideal crystal, of fixed size, with no spin–orbit coupling. The supercells have no spin, though PBEsol tested the guest's main structures for a moment. The learned potentials PET-OMat-S 1.0 and PET-MAD-S 1.6 proposed structures and shaped the optimiser's steps, and give none of the values. r²SCAN relaxed them with quicker settings: a coarse 2×2×2 k-mesh, a smearing of 0.2 eV, a cutoff of 400 eV, and softer PAW datasets, some with fewer semicore shells. Those also gave the guest's force constants, by central differences with the host held still. Its final energies are single points at 500 eV, with the recommended or harder datasets, on a 6×6×5 mesh in the coarse mesh's density (Harris's energy), extrapolated from a smearing of 0.1 eV to none. For those each structure was given any symmetry that it had within 0.1 Å, and stretched to those datasets' lattice, which was relaxed at 800 eV. r²SCAN+rVV10, PBEsol and RPBE gave single points at those structures on the coarse mesh, stretched to each one's own lattice (for r²SCAN+rVV10 only to first order, by the pressure), and take r²SCAN's correction for the mesh and its force constants. Each relaxed its own gases and elements.", "search": "Each potential relaxed the guest from starts all over the crystal and within 2.8 Å of each vacancy, and shook the lowest forms. Forms with a neighbour of another element in the vacancy, and the guest at that neighbour's site, were also sought. r²SCAN screened the unlike low ones by single points, and relaxed the likeliest. A lower form can be missed, and the guest meets no other defect or guest. Twenty random cases were searched again, harder and from another seed but with the same potentials. They gave no lower interstitial, and one trap that was 0.04 eV lower. ", "definitions": "A solution energy is that of putting one guest atom in the crystal, in the lowest form found, and is positive where that costs energy. It's static unless it has the zero-point energies, of the guest and the gas alone. At a vacancy the guest may take the empty site or lie beside it, and the removed atom joins its own pure element (body-centred cubic Mo; N₂ gas), so those energies are lower in a crystal that is poor in that element, and the sites are not for one equilibrium. A binding energy is that gained when an interstitial guest meets a vacancy that is already there. A solubility is the guests per host atom in equilibrium with 1 bar of each named gas, for an ideal gas and guests that don't meet. Above about −2 it only says how far the guest's activity must fall for the solution to be dilute, and any compound that the guest forms with the host would cap it. Values at a temperature count the guest's own harmonic vibrations and its equivalent places, but not the host's vibrations, expansion, melting or changes of phase, which can be worth a decade or two. A relaxation volume is the defect's swelling of the crystal at a fixed shape: the rise in the cell's pressure times its volume, over the bulk modulus for an even scaling of the perfect crystal. A free crystal's can differ much where the crystal is anisotropic or its atoms shift under pressure, and a small one even in sign. The strain energy is roughly what the even swelling would release, and hasn't been taken off.", "known_errors": "We found no sound measurement for this sort of guest and host, so these values are unchecked. In tests, a still finer mesh moved solution and binding energies by up to 0.07 eV (6%) in eight cases, harder datasets at 600 eV by up to 0.04 eV (1%) in six, and a self-consistent density moved five solution energies by up to 0.03 eV (1%). Seventeen metals' vacancies were within 3% of a second program's. The fine mesh's own correction can be 0.6 eV (20 to 60%), so the other methods, which borrow it, aren't wholly independent. The cell's size wasn't tested. Relaxation volumes come from the coarse mesh, and were up to 12% off for five interstitials, and probably about 20% for copper's vacancy, though one doubtful test gave 50%.", "doubts": ["Some of these results are doubtful; see the notes after them."], "host": {"name": "orthorhombic MoN", "structure": "MnP type, a distortion of the NiAs stacking, as a model of the hexagonal δ phase, which is unstable at 0 K in r²SCAN", "space_group": "Pnma (62)", "r²SCAN lattice constants, Å": [5.625, 2.857, 5.024], "r²SCAN bulk modulus, under a uniform stretch with no relaxation, GPa": 370, "supercell": "96 sites, about 10 Å or more from their images", "formation energy, eV per atom": {"r²SCAN": -0.5, "r²SCAN+rVV10": -0.58, "PBEsol": -0.61, "RPBE": -0.23}, "r²SCAN mean Bader charges, e": {"Mo": 1.46, "N": -1.46}}, "forms": {"as an interstitial": {"solution energy, eV": {"from Cl₂ gas": {"static": {"r²SCAN": 5.76, "r²SCAN+rVV10": 5.69, "PBEsol": 5.85, "RPBE": 5.99}, "with zero-point energies": {"r²SCAN": 5.81, "r²SCAN+rVV10": 5.74, "PBEsol": 5.9, "RPBE": 6.05}}, "from HCl, leaving H₂": {"static": {"r²SCAN": 6.73, "r²SCAN+rVV10": 6.66, "PBEsol": 6.79, "RPBE": 6.9}, "with zero-point energies": {"r²SCAN": 6.75, "r²SCAN+rVV10": 6.68, "PBEsol": 6.81, "RPBE": 6.93}}}, "agreement": "r²SCAN, r²SCAN+rVV10, PBEsol and RPBE put the static solution energy from Cl₂ gas from 5.69 to 5.99 eV, a spread of 5% of r²SCAN's value.", "log₁₀ of the solubility in this form": {"under Cl₂": {"100 °C": {"r²SCAN": -83.2, "r²SCAN+rVV10": -82.4, "PBEsol": -84.6, "RPBE": -86.5}, "400 °C": {"r²SCAN": -48.3, "r²SCAN+rVV10": -47.9, "PBEsol": -49.1, "RPBE": -50.2}, "800 °C": {"r²SCAN": -32.1, "r²SCAN+rVV10": -31.8, "PBEsol": -32.6, "RPBE": -33.3}}, "under HCl and H₂": {"100 °C": {"r²SCAN": -96.5, "r²SCAN+rVV10": -95.6, "PBEsol": -97.3, "RPBE": -98.9}, "400 °C": {"r²SCAN": -55.9, "r²SCAN+rVV10": -55.4, "PBEsol": -56.4, "RPBE": -57.3}, "800 °C": {"r²SCAN": -37.0, "r²SCAN+rVV10": -36.6, "PBEsol": -37.3, "RPBE": -37.8}}}, "r²SCAN's lowest form": {"form": "The guest is on a site of N, 0.02 Å from its centre. Site with no atom of its own within 0.7 Å: N (3.4 Å from the guest). An atom of N (2.7 Å from the guest) lies off the sites, or shares one. An atom of N (3.9 Å from the guest) lies off the sites, or shares one.", "guest's nearest atoms' distances, Å": {"Mo": [2.36, 2.39, 2.39, 2.42, 2.44, 2.45], "N": [2.72, 2.84, 2.88, 2.9, 2.95, 2.96, 2.98]}, "guest's Bader charge, e": -0.8, "guest's Bader volume, Å³": 13.6, "quanta of the guest's vibrations, meV": [42, 46, 47], "relaxation volume, Å³": 19.6, "strain energy of the fixed cell, eV": 0.46, "atoms around the guest (x y z from it, Å)": "Mo 1.40 1.61 1.02; Mo 1.43 -1.59 1.05; Mo 1.38 -0.06 -1.95; Mo -1.58 1.62 0.84; Mo -1.47 -1.62 1.08; Mo -1.52 0.21 -1.90; N -2.21 -1.37 -0.80; N 0.02 -2.84 -0.02; N 0.01 2.88 -0.04; N -0.15 1.45 2.50; N -0.16 -1.42 -2.58; N -0.05 1.48 -2.56; N -0.03 -1.45 2.60; N 2.64 -1.43 -0.80; N 2.65 1.45 -0.87; N 2.80 0.04 1.71; N -2.82 -0.01 1.68; N -2.98 1.41 -0.81; Mo 1.34 0.07 3.23"}, "other low forms": [{"static energy over that form, eV": {"r²SCAN": 0.16, "r²SCAN+rVV10": 0.19, "PBEsol": 0.49, "RPBE": 0.36}, "in r²SCAN": {"form": "The guest is on a site of N, 0.1 Å from its centre. Site with no atom of its own within 0.7 Å: N (2.9 Å from the guest). An atom of N (2.9 Å from the guest) lies off the sites, or shares one. An atom of N (3.0 Å from the guest) lies off the sites, or shares one.", "guest's nearest atoms' distances, Å": {"Mo": [2.34, 2.35, 2.36, 2.4, 2.42, 2.43], "N": [2.82, 2.85, 2.87, 2.89, 2.93, 2.99, 3.01, 3.04]}, "guest's Bader charge, e": -0.81, "guest's Bader volume, Å³": 13.4, "quanta of the guest's vibrations, meV": [41, 48, 49], "relaxation volume, Å³": 20.5, "strain energy of the fixed cell, eV": 0.5, "atoms around the guest (x y z from it, Å)": "Mo -1.77 0.15 -1.53; Mo 1.32 -1.61 1.10; Mo 1.33 1.62 1.09; Mo 1.44 0.13 -1.92; Mo -1.66 -1.57 0.81; Mo -1.66 1.56 0.83; N -0.05 2.82 0.03; N -0.10 -2.85 0.02; N -0.25 1.34 -2.53; N 0.40 -1.47 -2.45; N -0.25 1.47 2.51; N -0.22 -1.48 2.59; N -0.94 -1.45 -2.46; N 2.56 -1.45 -0.76; N 2.63 1.44 -0.75; N 2.70 0.00 1.75; N -2.89 0.02 1.76; Mo 1.24 0.05 3.27; N -3.11 -1.44 -0.73"}}]}, "at the Mo vacancy": {"lone vacancy's formation energy, eV": {"r²SCAN": 0.98, "r²SCAN+rVV10": 1.16, "PBEsol": 1.38, "RPBE": 0.69}, "solution energy, with the making of the vacancy, eV": {"from Cl₂ gas": {"static": {"r²SCAN": 4.61, "r²SCAN+rVV10": 4.69, "PBEsol": 5.18, "RPBE": 4.77}, "with zero-point energies": {"r²SCAN": 4.66, "r²SCAN+rVV10": 4.73, "PBEsol": 5.22, "RPBE": 4.81}}, "from HCl, leaving H₂": {"static": {"r²SCAN": 5.59, "r²SCAN+rVV10": 5.65, "PBEsol": 6.12, "RPBE": 5.68}, "with zero-point energies": {"r²SCAN": 5.6, "r²SCAN+rVV10": 5.67, "PBEsol": 6.13, "RPBE": 5.69}}}, "binding energy, eV": {"static": {"r²SCAN": 2.12, "r²SCAN+rVV10": 2.17, "PBEsol": 2.06, "RPBE": 1.91}, "with zero-point energies": {"r²SCAN": 2.13, "r²SCAN+rVV10": 2.17, "PBEsol": 2.06, "RPBE": 1.92}}, "agreement": "r²SCAN, r²SCAN+rVV10, PBEsol and RPBE put the static binding energy from 1.91 to 2.17 eV, a spread of 12% of r²SCAN's value.", "log₁₀ of the vacancies per host atom that would trap half of the guests": {"100 °C": {"r²SCAN": -29.1, "r²SCAN+rVV10": -29.7, "PBEsol": -28.2, "RPBE": -26.3}, "400 °C": {"r²SCAN": -16.3, "r²SCAN+rVV10": -16.7, "PBEsol": -15.9, "RPBE": -14.8}, "800 °C": {"r²SCAN": -10.4, "r²SCAN+rVV10": -10.6, "PBEsol": -10.1, "RPBE": -9.4}}, "in r²SCAN": {"form": "The guest is on a site of N, 0.38 Å from its centre. Sites with no atom of their own within 0.7 Å: Mo (1.8 Å from the guest), N (2.7 Å from the guest). An atom of N (2.7 Å from the guest) lies off the sites, or shares one. An atom of N (2.8 Å from the guest) lies off the sites, or shares one.", "guest's nearest atoms' distances, Å": {"Mo": [2.34, 2.36, 2.36, 2.54, 2.61], "N": [2.68, 2.7, 2.78, 2.9, 2.95, 2.98]}, "guest's Bader charge, e": -0.65, "guest's Bader volume, Å³": 14.8, "quanta of the guest's vibrations, meV": [27, 46, 51], "relaxation volume, Å³": 12.5, "strain energy of the fixed cell, eV": 0.19, "atoms around the guest (x y z from it, Å)": "Mo -1.16 1.82 0.91; Mo -1.12 0.16 -2.07; Mo 1.88 -1.34 0.50; Mo 1.81 0.19 -1.78; Mo 1.80 1.79 0.61; N 0.31 -2.65 -0.18; N -0.34 -1.19 2.40; N 0.98 -1.19 2.31; N 0.42 1.67 2.33; N -2.48 -1.19 -1.05; N 0.42 -1.21 -2.69; N -2.37 1.68 -0.97; N -2.60 0.30 1.61; N 0.23 3.08 -0.18; N 0.38 1.65 -2.61; Mo -1.07 -2.56 -1.89; Mo -1.16 0.42 3.16; N 3.11 0.26 1.50"}}, "at the N vacancy": {"lone vacancy's formation energy, eV": {"r²SCAN": 2.12, "r²SCAN+rVV10": 2.32, "PBEsol": 2.32, "RPBE": 1.45}, "solution energy, with the making of the vacancy, eV": {"from Cl₂ gas": {"static": {"r²SCAN": 3.66, "r²SCAN+rVV10": 3.67, "PBEsol": 4.14, "RPBE": 3.82}, "with zero-point energies": {"r²SCAN": 3.71, "r²SCAN+rVV10": 3.73, "PBEsol": 4.2, "RPBE": 3.87}}, "from HCl, leaving H₂": {"static": {"r²SCAN": 4.64, "r²SCAN+rVV10": 4.64, "PBEsol": 5.08, "RPBE": 4.72}, "with zero-point energies": {"r²SCAN": 4.66, "r²SCAN+rVV10": 4.66, "PBEsol": 5.1, "RPBE": 4.75}}}, "binding energy, eV": {"static": {"r²SCAN": 4.21, "r²SCAN+rVV10": 4.34, "PBEsol": 4.03, "RPBE": 3.62}, "with zero-point energies": {"r²SCAN": 4.21, "r²SCAN+rVV10": 4.33, "PBEsol": 4.02, "RPBE": 3.62}}, "agreement": "r²SCAN, r²SCAN+rVV10, PBEsol and RPBE put the static binding energy from 3.62 to 4.34 eV, a spread of 17% of r²SCAN's value.", "log₁₀ of the vacancies per host atom that would trap half of the guests": {"100 °C": {"r²SCAN": -56.8, "r²SCAN+rVV10": -58.5, "PBEsol": -54.3, "RPBE": -48.9}, "400 °C": {"r²SCAN": -31.5, "r²SCAN+rVV10": -32.4, "PBEsol": -30.1, "RPBE": -27.1}, "800 °C": {"r²SCAN": -19.7, "r²SCAN+rVV10": -20.3, "PBEsol": -18.8, "RPBE": -16.9}}, "in r²SCAN": {"form": "The guest is on a site of N, 0.09 Å from its centre.", "guest's nearest atoms' distances, Å": {"Mo": [2.33, 2.34, 2.35, 2.36, 2.41, 2.42], "N": [2.83, 2.88, 2.9, 2.91, 2.93, 2.95, 3.03]}, "guest's Bader charge, e": -0.83, "guest's Bader volume, Å³": 13.2, "quanta of the guest's vibrations, meV": [43, 49, 50], "relaxation volume, Å³": 10.3, "strain energy of the fixed cell, eV": 0.13, "atoms around the guest (x y z from it, Å)": "Mo -1.31 -1.62 -1.04; Mo -1.31 1.62 -1.06; Mo -1.28 -0.04 1.97; Mo 1.69 -0.05 1.65; Mo 1.66 1.57 -0.74; Mo 1.67 -1.57 -0.77; N 0.08 -2.83 0.04; N 0.08 2.88 0.03; N 0.24 1.44 2.51; N 0.28 -1.46 -2.50; N 0.22 1.47 -2.52; N 0.26 -1.41 2.58; N -2.52 1.46 0.84; N -2.59 -1.43 0.84; N -2.70 -0.01 -1.71; N 2.89 0.01 -1.69; Mo -1.22 -0.04 -3.22"}}}, "notes_on_the_results": {"doubts": ["The fixed cell holds 0.46 eV of strain with the lowest interstitial, and in a larger one its energy would probably be lower by half of that or more."]}, "run_times": ["a perfect crystal, relaxed in r²SCAN in VASP, 3 runs (1 to 8 atoms): 80 to 1,858 s each on 32 vCPUs (AMD EPYC).", "a perfect crystal, relaxed in PBEsol in VASP, 2 runs (1 to 8 atoms): 40 to 996 s each on 32 vCPUs (AMD EPYC).", "a perfect crystal, relaxed in RPBE in VASP, 2 runs (1 to 8 atoms): 49 to 1,323 s each on 32 vCPUs (AMD EPYC).", "a perfect crystal, relaxed in r²SCAN+rVV10 in VASP, 2 runs (1 to 8 atoms): 50 to 1,572 s each on 32 vCPUs (AMD EPYC).", "a reference gas, relaxed in r²SCAN in VASP, with its vibrations, 4 runs (2 atoms): 197 to 351 s each on 16 vCPUs (AMD EPYC).", "a reference gas, relaxed in PBEsol in VASP, with its vibrations, 4 runs (2 atoms): 118 to 195 s each on 16 vCPUs (AMD EPYC).", "a reference gas, relaxed in RPBE in VASP, with its vibrations, 4 runs (2 atoms): 90 to 185 s each on 16 vCPUs (AMD EPYC).", "a reference gas, relaxed in r²SCAN+rVV10 in VASP, with its vibrations, 4 runs (2 atoms): 550 to 1,448 s each on 16 vCPUs (AMD EPYC).", "single points in r²SCAN and r²SCAN+rVV10 in VASP, with Bader charges by critic2, and r²SCAN's levels on the fine mesh, 10 runs (95 to 97 atoms): 2,908 to 6,888 s each on 32 vCPUs (AMD EPYC, Intel Xeon).", "a PBEsol single point in VASP, on the coarse mesh, 10 runs (95 to 97 atoms): 409 to 695 s each on 16 vCPUs (AMD EPYC, Intel Xeon).", "a RPBE single point in VASP, on the coarse mesh, 10 runs (95 to 97 atoms): 460 to 959 s each on 16 vCPUs (AMD EPYC, Intel Xeon).", "a search for forms and paths with the learned potential PET-OMat-S 1.0, which only proposes structures (97 atoms): 2,043 s on 8 vCPUs (AMD EPYC).", "a search for forms and paths with the learned potential PET-MAD-S 1.6, which only proposes structures (97 atoms): 3,746 s on 8 vCPUs (AMD EPYC).", "the choice of the next runs, with any further paths from the learned potential PET-OMat-S 1.0, 15 runs: 4 to 429 s each on 4 vCPUs (AMD EPYC, Intel Xeon).", "a r²SCAN single point in VASP, to screen a proposed structure, 118 runs (95 to 97 atoms): 346 to 1,191 s each on 16 vCPUs (AMD EPYC, Intel Xeon).", "a r²SCAN relaxation in VASP, with the guest's force constants, 7 runs (96 to 97 atoms): 1,372 to 3,589 s each on 32 vCPUs (AMD EPYC).", "a r²SCAN search for a saddle in VASP, with the guest's force constants and a descent to its ends, 11 runs (97 atoms): 2,186 to 7,795 s each on 32 vCPUs (AMD EPYC, Intel Xeon).", "a r²SCAN search for a saddle in VASP, from an elastic band, with the guest's force constants and a descent to its ends (97 atoms): 9,716 s on 32 vCPUs (AMD EPYC).", "PBEsol single points in VASP, with and without spin, 4 runs (96 to 97 atoms): 1,221 to 1,498 s each on 16 vCPUs (AMD EPYC).", "a search for single sites' forms with the learned potential PET-MAD-S 1.6, which only proposes structures, 2 runs (95 atoms): 466 to 624 s each on 4 vCPUs (AMD EPYC).", "a search for single sites' forms with the learned potential PET-OMat-S 1.0, which only proposes structures, 2 runs (95 atoms): 341 to 469 s each on 4 vCPUs (AMD EPYC).", "a r²SCAN relaxation in VASP, 2 runs (95 atoms): 708 to 2,283 s each on 32 vCPUs (Intel Xeon).", "a search for the guest's forms at a vacancy with the learned potential PET-OMat-S 1.0, which only proposes structures, 4 runs (96 atoms): 145 to 266 s each on 8 vCPUs (AMD EPYC, Intel Xeon).", "a search for the guest's forms at a vacancy with the learned potential PET-MAD-S 1.6, which only proposes structures, 2 runs (96 atoms): 203 to 249 s each on 8 vCPUs (AMD EPYC)."]}